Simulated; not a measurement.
{"formula": "Cs2NaScP2", "space_group": "Ibam", "property": "orbital make-up of the electronic states", "method": {"name": "r²SCAN+rVV10, with Löwdin's projections of the states", "program": "our DFT code", "known_error": "In our tests on 61 crystals, our DFT code and VASP agreed within 0.05 eV on a centre and 1 point on a share nine times in ten, but another choice of orbitals often changes a share by 10 to 60% of itself, and typically moves a centre by 0.1 eV, or by 0.3 for an early metal's d and 0.7 for a metal's p."}, "notes": ["Our DFT code projects the states on free atoms' orbitals, made orthogonal by Löwdin's method, and our own script averages over energy, so counts and shares are approximate.", "A shell's centre is the mean energy of the middle 80% of its filled states, over all its element's atoms, and its marks are the means around their 10% and 90% points. Its count includes its share of the bonds, so a formally empty shell has one too.", "Energies are from the valence-band top, and states are counted down to −17 eV. A shell may have gaps between its marks, so its centre is a mean and needn't be a level. Weight in a distant band can pull a mark far out, and the centre too.", "The shares of the highest filled and the lowest empty state are means over any states that are degenerate with them. Those within 0.3 eV can differ, since a flatter band nearby can outweigh that state.", "The empty d shell of Cs isn't projected on, so the other atoms' shares take in part of that weight.", "The d shell of Sc is wide enough to take in part of the neighbours' states, so its weight in the filled states can be too high.", "These states are calculated without spin–orbit coupling, which would split Cs 5p.", "The remaining notes are on the crystal's structure and ground state.", "The gap in r²SCAN+rVV10 is typically 20 to 30% too narrow, by our tests."], "caution": "Some of these results are doubtful; see the notes after them.", "values": {"filled_shells": {"Cs 5p": {"electrons_per_atom": 5.9, "centre_eV": -9.52, "lower_mark_eV": -10.1, "upper_mark_eV": -8.9}, "Sc 3d": {"electrons_per_atom": 1.7, "centre_eV": null, "lower_mark_eV": null, "upper_mark_eV": -0.7}, "P 3p": {"electrons_per_atom": 4.5, "centre_eV": -1.09, "lower_mark_eV": -2.0, "upper_mark_eV": -0.6}}, "shares_within_0.3_eV_of_the_valence_band_top_percent": {"P 3p": 90, "Sc 3d": 3, "the rest": 6}, "shares_within_0.3_eV_of_the_conduction_band_bottom_percent": {"Sc 3d": 39, "P 3p": 2, "the rest": 59}, "shares_of_the_highest_filled_state_percent": {"P 3p": 95, "the rest": 5}, "shares_of_the_lowest_empty_state_percent": {"Sc 3d": 38, "the rest": 62}}, "structure": {"cell": {"a": 6.864, "b": 15.968, "c": 6.73}, "sites": [["Cs", "8j", 0.2123, 0.182, 0], ["Na", "4a", 0, 0, 0.25], ["Sc", "4b", 0.5, 0, 0.25], ["P", "8j", 0.2094, 0.4147, 0]], "relaxed_in": "r²SCAN+rVV10", "starting_structure": "a guess, made by putting other elements into another crystal's structure, and relaxing or resizing it with learned potentials"}, "ground_state": {"method": "r²SCAN+rVV10", "program": "our DFT code", "energy_above_hull_meV_per_atom": 0, "magnetic_order": "none"}, "notes_on_the_results": {"notes": ["Part of Sc 3d lies far down, among the s bands, which pull its lower mark down to −6.0 eV, and can pull its centre too, which comes out at −1.34 eV, so neither is given as a value.", "The highest energy at which Cs 5p holds most of the states is −9.08 eV, and the next band begins 0.15 eV above that.", "The rest of the states lies in shells that aren't named, such as most elements' outer s, or in no orbital, as between the atoms. At the conduction-band bottom it is so large that the named shells are a poor description. Most metals' empty p shells aren't projected on, so their neighbours' counts and shares take in part of that weight."]}, "run_times": {"this_property": ["Our DFT code, r²SCAN+rVV10 single point with density of states (12 atoms, 4×4×4 k-mesh, 9×9×9 k-mesh for the density of states): 36 s on 16 vCPUs (Intel Xeon)."]}}